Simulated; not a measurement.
{"material": "Pnma Ca₃SiO(110) on Fddd BaAu₂P₄(011)", "family": "junctions of semiconductors and insulators", "design": {"substrate": "BaAu2P4", "film": "Ca3SiO", "fit": 1}, "method": "One abrupt interface between two stoichiometric slabs in vacuum, at 0 K, with the film strained to the substrate. Indices are on the axes of each space group's standard setting. Each crystal was relaxed beforehand in r²SCAN+rVV10 in VASP. The learned potential PET-MAD ranked its faces and endings, and with D3 chose the arrangement, and but for magnetic metals and some other magnets set the film's thinning and inner displacements and each slab's far face, which DFT holds as they are. r²SCAN+rVV10 in our DFT code (PAW, 480 eV, dipole correction) relaxed up to 6 Å on each side of the interface, and the same atoms of each slab alone, for up to three pairs of endings. The values are those of the pair with the highest work of separation less the cost of its two cuts, which is the potential's less what the bare slabs gain in DFT. Band edges are those of the unstrained bulk crystals in HSE06, plus any spin–orbit shift from r²SCAN in VASP, lined up by the atoms' potentials in each slab's middle, and followed to the interface along any field there.", "check_against_measurements": {"summary": "The valence offsets were compared with published measurements on 103 pairs, whatever face was measured, and the conduction offsets on 40, many of them derived from measured gaps. They were 0.91 and 0.93 eV off (root mean square). Half of the valence offsets were within 0.38 eV, but 19 missed by over 1 eV, and the worst by 3.9 eV. Sorted afterwards, those with a face that is said to be made neutral by a partly filled plane, or with a warning of a field, did no better than predicting no change, and those with a gap of over 6 eV were about 1.2 eV off. The work and the dipole are unchecked. About a fifth of the library was added after this comparison: most of its magnets, ordered alloys and semimetals, every crystal of over 24 atoms, and those with Pr, Nd or a noble gas.", "properties": {"valence offset": {"bar": "missed, with a mean error in a change of 0.92 eV, against a bar of 0.35 and 1.76 for predicting no change", "least_change_taken_as_resolved": "0.95 eV"}, "conduction offset": {"bar": "missed, with a mean error in a change of 0.70 eV, against a bar of 0.35 and 1.42 for predicting no change", "least_change_taken_as_resolved": "0.95 eV"}}}, "known_limit": "Our DFT code often warns that a k-mesh, which is shifted off Γ, lacks the crystal's symmetry. For 107 bulk crystals with that warning, the HSE06 gaps were within 0.1 eV of VASP's. Its effect on the slabs is untested.", "warnings": ["Nothing tests how far the two crystals would react in time, or whether this interface could be grown. Other faces, endings or oxygen contents can give very different values."], "caution": "Some of these results are doubtful; see the notes after them.", "substrate": {"formula": "BaAu2P4", "space_group": "Fddd", "lattice_lengths_A": [6.518, 8.895, 21.862], "face": "(011)", "cells_in_the_ending": 1, "outer_planes_before_relaxing": "Au₂P₂, P₂ at 1.3 Å, Ba₂ at 1.6 Å, P₂ at 1.9 Å", "on_the_relaxed_bare_face": "each element's outermost atom lies at a depth of 0.0 Å for P, 0.3 Å for Au and 1.6 Å for Ba", "hse06_gap_eV": 0.77, "r2scan_rvv10_gap_without_spin_orbit_coupling_eV": 0.48, "spin_orbit_coupling_included": true, "bare_ionisation_energy_eV": 5.07, "bare_electron_affinity_eV": 4.3}, "film": {"formula": "Ca3SiO", "space_group": "Pnma", "lattice_lengths_A": [6.632, 9.374, 6.652], "face": "(110)", "cells_in_the_ending": 1, "outer_planes_before_relaxing": "Ca₃Si, O₂ at 1.4 Å, Ca₆Si₂ at 2.8 Å (the cut goes through a plane of Ca₆Si₂, and leaves it partly filled, with Ca₃Si)", "on_the_relaxed_bare_face": "each element's outermost atom lies at a depth of 0.0 Å for Ca, 0.1 Å for Si and 1.3 Å for O", "note": "The lattice lengths are the unstrained crystal's, and the bare levels the strained film's.", "hse06_gap_eV": 0.55, "r2scan_rvv10_gap_without_spin_orbit_coupling_eV": 0.27, "spin_orbit_coupling_included": false, "bare_ionisation_energy_eV": 2.56, "bare_electron_affinity_eV": 2.0}, "fit": "1 cell of Ca₃SiO(110) on 1 of BaAu₂P₄(011), with [001] along [100], in 76.9 Å² and 174 atoms; the film is strained by +2.8% and −2.0% in the plane and +0.0% along its normal", "values": {"valence_offset_eV": 0.85, "conduction_offset_eV": 0.63, "work_of_separation_J_per_m2": 1.74, "shortest_distance_across_A": 2.28, "interface_dipole_eV": -1.66, "alignment": "a broken gap (type III), with the lower conduction edge in BaAu₂P₄ and the higher valence edge in Ca₃SiO"}, "standard_errors": {"valence_offset_eV": 0.2, "conduction_offset_eV": 0.2, "interface_dipole_eV": 0.2}, "definitions": {"valence_offset_eV": "The film's valence edge less the substrate's.", "conduction_offset_eV": "The film's conduction edge less the substrate's.", "work_of_separation_J_per_m2": "The energy to part the interface into two relaxed slabs, with the film still strained.", "shortest_distance_across_A": "The shortest distance between an atom of the substrate and one of the film.", "interface_dipole_eV": "How far joining raises the film's levels against the substrate's, from where a common vacuum level puts them.", "standard_errors": "Rough allowances for tied endings, a field in a slab, charge in r²SCAN's bands or a semimetal's gap on the k-mesh. They aren't statistical, and leave out the method's own error."}, "search": ["the learned potential PET-MAD, with D3's dispersion, relaxed 48 placings of 3 pairs of endings, and has a work of separation of 1.78 J/m² for this one", "BaAu₂P₄ ends, before relaxing and in one cell of its face, in Au₂P₂, P₂ at 1.3 Å, Ba₂ at 1.6 Å, P₂ at 1.9 Å", "Ca₃SiO ends, before relaxing and in one cell of its face, in Ca₃Si, O₂ at 1.4 Å, Ca₆Si₂ at 2.8 Å (the cut goes through a plane of Ca₆Si₂, and leaves it partly filled, with Ca₃Si)"], "other_endings": ["in the same DFT with Ca₃SiO ending in Ca₃Si, O₂ at 1.5 Å, Ca₆Si₂ at 2.8 Å (the cut goes through a plane of Ca₆Si₂, and leaves it partly filled, with Ca₃Si), which ranks 0.02 J/m² behind: valence offset +0.85 eV, conduction offset +0.63 eV, dipole −1.66 eV and work of separation 1.74 J/m², with a bare ionisation energy of 2.56 eV for Ca₃SiO and Si–P nearest across (its joined cell's furthest atom, of P, moved 1.52 Å; less sure, for a field in a slab, charge in r²SCAN's own bands, states deep in a bare slab's gap and a rearranged joined cell)", "in the same DFT with Ca₃SiO ending in Ca₃Si, O₂ at 1.4 Å, Ca₆Si₂ at 2.7 Å (the cut goes through a plane of Ca₆Si₂, and leaves it partly filled, with Ca₃Si), which ranks 0.09 J/m² behind: valence offset +0.74 eV, conduction offset +0.52 eV, dipole −1.66 eV and work of separation 1.71 J/m², with a bare ionisation energy of 2.67 eV for Ca₃SiO and Si–P nearest across (its joined cell's furthest atom, of P, moved 1.78 Å; less sure, for a field in a slab, charge in r²SCAN's own bands, states deep in a bare slab's gap and a rearranged joined cell)", "another pair of endings ties with the first, in this ranking or in the potential's alone, so its values could have come first"], "bonding": "shortest distance across 2.28 Å (Si–P, the film's atom first); contacts within 1.17 times their covalent radii and 0.7 Å of both atoms' shortest: Si–P 1.3 per nm² at 2.28 Å, Si–Au 1.3 per nm² at 2.38 Å, Ca–P 11.7 per nm² at 2.78–3.29 Å, Ca–Au 2.6 per nm² at 2.79–3.46 Å", "structure": {"cell_A": [[6.518, 0.0, 0.0], [0.0, 11.801, 0.0], [0.0, 0.0, 64.0]], "symbols": "P P Au Au P P Ba Ba P P Au Au P P P P Au Au P P Ba Ba P P Au Au P P P P Au Au P P Ba Ba P P Au Au P P P P Au Au P P Ba Ba P P Au Au P P P P Au Au P P Ba Ba P P Au Au P P P P Au Au P P Ba Ba P P Au Au P P Ca Ca Si Ca O O Ca Ca Si Ca Ca Si Ca Ca O O Ca Ca Si Ca Ca Si Ca Ca O O Ca Ca Si Ca Ca Si Ca Ca O O Ca Ca Si Ca Ca Si Ca Ca O O Ca Ca Si Ca Ca Si Ca Ca O O Ca Ca Si Ca Ca Si Ca Ca O O Ca Ca Si Ca Ca Si Ca Ca O O Ca Ca Si Ca Ca Si Ca Ca O O Ca Si Ca Ca", "substrate_atoms": 84, "positions_from_the_learned_potential_A": [[2.77, 2.23, 7.58], [5.36, 8.13, 7.61], [3.52, 6.73, 7.89], [4.62, 0.84, 7.88], [0.16, 11.74, 8.68], [1.46, 5.84, 8.69], [5.12, 4.1, 9.12], [3.01, 10.01, 9.11], [1.22, 1.88, 9.06], [0.42, 7.78, 9.07], [5.0, 7.4, 10.39], [3.14, 1.5, 10.4], [6.05, 11.2, 10.72], [2.1, 5.3, 10.72], [5.17, 1.25, 11.58], [2.98, 7.15, 11.58], [0.03, 5.11, 11.88], [1.6, 11.01, 11.89], [3.66, 10.35, 12.92], [4.49, 4.45, 12.92], [1.63, 2.48, 13.22], [0.0, 8.38, 13.22], [4.49, 0.51, 13.53], [3.66, 6.41, 13.53], [1.63, 5.79, 14.57], [0.0, 11.69, 14.57], [2.86, 9.58, 14.82], [5.28, 3.68, 14.82], [2.03, 11.4, 15.75], [6.12, 5.5, 15.75], [3.26, 3.39, 16.0], [4.89, 9.29, 16.0], [0.4, 8.67, 17.04], [1.23, 2.77, 17.04], [4.89, 0.8, 17.34], [3.26, 6.7, 17.34], [1.23, 10.63, 17.65], [0.4, 4.73, 17.65], [4.89, 4.11, 18.69], [3.26, 10.01, 18.69], [6.12, 7.9, 18.94], [2.03, 2.0, 18.94], [5.28, 9.73, 19.87], [2.86, 3.83, 19.87], [6.52, 1.72, 20.12], [1.63, 7.62, 20.12], [3.66, 7.0, 21.16], [4.49, 1.1, 21.16], [1.63, 10.93, 21.46], [0.0, 5.03, 21.46], [4.49, 8.96, 21.76], [3.66, 3.06, 21.76], [1.63, 2.44, 22.81], [0.0, 8.34, 22.81], [2.86, 6.23, 23.05], [5.28, 0.33, 23.05], [2.03, 8.05, 23.99], [6.12, 2.15, 23.99], [3.26, 0.04, 24.24], [4.89, 5.94, 24.24], [0.4, 5.32, 25.28], [1.23, 11.22, 25.28], [4.89, 9.25, 25.58], [3.26, 3.35, 25.58], [1.23, 7.28, 25.88], [0.4, 1.38, 25.88], [4.89, 0.61, 27.05], [3.35, 6.68, 26.85], [6.3, 4.66, 27.24], [1.7, 10.41, 27.26], [5.41, 6.53, 28.02], [2.85, 0.21, 28.25], [6.21, 10.23, 28.65], [1.9, 4.52, 28.3], [3.98, 3.78, 29.17], [4.59, 9.45, 30.29], [1.69, 7.83, 29.29], [0.33, 1.93, 29.42], [4.83, 5.69, 29.95], [3.11, 11.09, 30.22], [1.11, 10.55, 31.38], [0.52, 5.2, 30.93], [3.23, 2.73, 30.9], [5.51, 9.94, 32.3], [1.13, 6.51, 56.17], [5.23, 3.91, 56.42], [2.16, 3.84, 56.29], [1.06, 1.12, 56.36], [2.31, 0.02, 55.02], [5.71, 5.73, 55.12], [3.98, 10.67, 54.19], [0.48, 4.41, 53.71], [2.28, 7.92, 53.73], [2.76, 1.94, 53.9], [5.74, 7.62, 53.72], [5.74, 1.7, 53.81], [3.68, 5.24, 53.97], [0.87, 10.83, 53.64], [5.57, 9.74, 52.57], [2.38, 3.87, 52.45], [3.92, 8.73, 51.27], [0.95, 2.57, 51.1], [5.56, 5.88, 51.13], [5.36, 11.74, 51.22], [2.14, 5.82, 51.14], [2.33, 11.66, 51.04], [4.18, 3.15, 51.19], [0.69, 8.9, 51.06], [2.34, 7.79, 49.81], [5.6, 1.89, 49.81], [3.98, 6.68, 48.56], [0.61, 0.7, 48.47], [2.36, 3.88, 48.47], [2.55, 9.76, 48.46], [5.8, 3.85, 48.45], [5.62, 9.73, 48.44], [3.87, 1.11, 48.44], [0.72, 6.93, 48.35], [5.6, 5.82, 47.1], [2.34, 11.72, 47.1], [3.95, 4.71, 45.85], [0.81, 10.53, 45.76], [5.57, 1.91, 45.77], [5.39, 7.79, 45.75], [2.13, 1.88, 45.74], [2.31, 7.77, 45.73], [4.07, 10.94, 45.74], [0.69, 4.96, 45.64], [2.34, 3.85, 44.4], [5.6, 9.75, 44.4], [3.98, 2.74, 43.14], [0.61, 8.56, 43.05], [2.36, 11.74, 43.06], [2.55, 5.83, 43.04], [5.8, 11.71, 43.03], [5.62, 5.79, 43.02], [3.87, 8.98, 43.03], [0.72, 3.0, 42.94], [5.6, 1.88, 41.69], [2.34, 7.79, 41.69], [3.95, 0.78, 40.44], [0.81, 6.6, 40.35], [5.57, 9.78, 40.35], [5.39, 3.86, 40.34], [2.13, 9.75, 40.33], [2.31, 3.83, 40.32], [4.07, 7.01, 40.32], [0.69, 1.03, 40.23], [2.34, 11.72, 38.98], [5.6, 5.82, 38.98], [4.14, 10.81, 37.72], [0.5, 4.65, 37.53], [2.37, 7.82, 37.73], [2.33, 1.9, 37.7], [5.77, 7.76, 37.48], [5.62, 1.84, 37.75], [3.75, 5.08, 37.69], [0.88, 10.63, 37.47], [5.67, 9.76, 36.16], [2.29, 3.83, 36.32], [3.74, 8.98, 35.09], [0.89, 2.7, 34.74], [5.54, 5.78, 35.03], [5.83, 11.74, 34.85], [2.27, 5.82, 34.82], [2.43, 11.8, 35.18], [4.12, 2.82, 35.35], [0.6, 8.62, 34.34], [2.51, 7.77, 33.74], [5.43, 1.93, 33.76], [4.06, 7.18, 32.32], [2.19, 4.19, 32.31], [5.22, 3.87, 32.61], [3.74, 0.66, 32.6]], "relaxed_positions_A": [[2.77, 2.23, 7.58], [5.36, 8.13, 7.61], [3.52, 6.73, 7.89], [4.62, 0.84, 7.88], [0.16, 11.74, 8.68], [1.46, 5.84, 8.69], [5.12, 4.1, 9.12], [3.01, 10.01, 9.11], [1.22, 1.88, 9.06], [0.42, 7.78, 9.07], [5.0, 7.4, 10.39], [3.14, 1.5, 10.4], [6.05, 11.2, 10.72], [2.1, 5.3, 10.72], [5.17, 1.25, 11.58], [2.98, 7.15, 11.58], [0.03, 5.11, 11.88], [1.6, 11.01, 11.89], [3.66, 10.35, 12.92], [4.49, 4.45, 12.92], [1.63, 2.48, 13.22], [0.0, 8.38, 13.22], [4.49, 0.51, 13.53], [3.66, 6.41, 13.53], [1.63, 5.79, 14.57], [0.0, 11.69, 14.57], [2.86, 9.58, 14.82], [5.28, 3.68, 14.82], [2.03, 11.4, 15.75], [6.12, 5.5, 15.75], [3.26, 3.39, 16.0], [4.89, 9.29, 16.0], [0.4, 8.67, 17.04], [1.23, 2.77, 17.04], [4.89, 0.8, 17.34], [3.26, 6.7, 17.34], [1.23, 10.63, 17.65], [0.4, 4.73, 17.65], [4.89, 4.11, 18.69], [3.26, 10.01, 18.69], [6.12, 7.9, 18.94], [2.03, 2.0, 18.94], [5.28, 9.73, 19.87], [2.86, 3.83, 19.87], [6.52, 1.72, 20.12], [1.63, 7.62, 20.12], [3.66, 7.0, 21.16], [4.49, 1.1, 21.16], [1.63, 10.93, 21.46], [0.0, 5.03, 21.46], [4.49, 8.96, 21.76], [3.66, 3.06, 21.76], [1.63, 2.44, 22.81], [0.0, 8.34, 22.81], [2.86, 6.23, 23.05], [5.28, 0.33, 23.05], [2.03, 8.05, 23.99], [6.12, 2.15, 23.99], [3.26, 0.04, 24.24], [4.89, 5.94, 24.24], [0.4, 5.32, 25.28], [1.23, 11.22, 25.28], [4.89, 9.25, 25.58], [3.26, 3.35, 25.58], [1.23, 7.28, 25.88], [0.4, 1.38, 25.88], [4.9, 0.64, 27.03], [3.34, 6.66, 26.84], [6.23, 4.6, 27.2], [1.76, 10.4, 27.25], [5.38, 6.49, 28.02], [2.84, 0.28, 28.2], [6.26, 10.19, 28.62], [1.83, 4.45, 28.28], [3.91, 3.73, 29.21], [4.56, 9.5, 30.22], [1.7, 7.75, 29.36], [0.28, 1.87, 29.55], [4.72, 5.7, 29.94], [3.23, 11.27, 30.18], [1.18, 10.65, 31.26], [0.39, 5.2, 30.93], [3.13, 2.75, 30.97], [5.62, 9.96, 32.18], [1.15, 6.51, 56.2], [5.24, 3.91, 56.45], [2.17, 3.84, 56.33], [1.08, 1.11, 56.39], [2.32, 0.01, 55.05], [5.72, 5.73, 55.15], [4.0, 10.67, 54.22], [0.5, 4.41, 53.74], [2.3, 7.92, 53.76], [2.78, 1.94, 53.93], [5.75, 7.62, 53.75], [5.76, 1.7, 53.84], [3.7, 5.24, 54.0], [0.88, 10.83, 53.67], [5.58, 9.73, 52.61], [2.39, 3.86, 52.48], [3.93, 8.72, 51.3], [0.97, 2.56, 51.13], [5.58, 5.87, 51.16], [5.38, 11.74, 51.25], [2.15, 5.82, 51.17], [2.35, 11.66, 51.07], [4.19, 3.15, 51.22], [0.71, 8.9, 51.09], [2.35, 7.79, 49.84], [5.61, 1.89, 49.84], [3.99, 6.68, 48.59], [0.62, 0.7, 48.5], [2.38, 3.87, 48.5], [2.56, 9.76, 48.49], [5.82, 3.85, 48.48], [5.64, 9.73, 48.47], [3.88, 1.11, 48.47], [0.74, 6.93, 48.38], [5.61, 5.82, 47.13], [2.35, 11.72, 47.13], [3.97, 4.71, 45.88], [0.82, 10.53, 45.79], [5.59, 1.91, 45.8], [5.41, 7.79, 45.78], [2.15, 1.88, 45.77], [2.33, 7.76, 45.76], [4.08, 10.94, 45.77], [0.71, 4.96, 45.68], [2.35, 3.85, 44.43], [5.61, 9.75, 44.43], [3.99, 2.74, 43.17], [0.62, 8.56, 43.08], [2.38, 11.74, 43.09], [2.56, 5.82, 43.07], [5.82, 11.71, 43.07], [5.64, 5.79, 43.05], [3.88, 8.97, 43.06], [0.74, 2.99, 42.97], [5.61, 1.88, 41.72], [2.35, 7.78, 41.72], [3.97, 0.77, 40.47], [0.82, 6.59, 40.38], [5.59, 9.77, 40.39], [5.41, 3.85, 40.37], [2.15, 9.74, 40.36], [2.33, 3.83, 40.35], [4.08, 7.01, 40.35], [0.71, 1.02, 40.26], [2.35, 11.71, 39.01], [5.61, 5.81, 39.01], [4.14, 10.8, 37.76], [0.53, 4.67, 37.56], [2.39, 7.82, 37.73], [2.33, 1.89, 37.73], [5.77, 7.76, 37.51], [5.63, 1.85, 37.75], [3.77, 5.05, 37.74], [0.89, 10.62, 37.52], [5.69, 9.77, 36.18], [2.3, 3.85, 36.33], [3.74, 9.01, 35.13], [0.87, 2.74, 34.75], [5.53, 5.82, 35.0], [5.84, 11.78, 34.95], [2.29, 5.88, 34.88], [2.44, 11.82, 35.19], [4.12, 2.82, 35.39], [0.61, 8.65, 34.36], [2.53, 7.82, 33.75], [5.41, 1.94, 33.78], [4.1, 7.22, 32.36], [2.1, 4.28, 32.31], [5.14, 3.9, 32.65], [3.79, 0.64, 32.64]], "largest_force_eV_per_A": 0.027}, "notes_on_the_results": {"warnings": ["The slab of BaAu₂P₄ carries a field, by which its levels are put 0.45 eV lower at the interface than in its middle. The values are less sure for that.", "Alone, the slab of BaAu₂P₄ has states deep in its gap, as a face that isn't fully reconstructed does. Its bare levels, the dipole and the work may therefore be far from a real surface's, and so may the line-up where the crystals hardly bond.", "Ca₃SiO's bare levels, and so the dipole, are those of its partly filled plane, and may be far from a real surface's. So may the line-up, where the crystals hardly bond.", "In r²SCAN's narrower gaps the two crystals' bands overlap, so charge that passes between them may make the offsets too small.", "The joined cell has rearranged, moving an atom of P in BaAu₂P₄ by 1.5 Å, and another search could end elsewhere."]}, "run_times": ["structure search with the learned potential PET-MAD and D3 (174 atoms): 506 s on 16 vCPUs (AMD EPYC).", "r²SCAN+rVV10 potentials and edges of a bulk crystal in our DFT code, 2 runs (14 to 20 atoms): 6 to 11 s each on 16 vCPUs (AMD EPYC).", "HSE06 band edges of a bulk crystal in our DFT code (14 atoms): 13 s on 16 vCPUs (AMD EPYC).", "HSE06 band edges of a bulk crystal in our DFT code (20 atoms): 9 s on 60 vCPUs (AMD EPYC).", "r²SCAN+rVV10 relaxation of a slab in our DFT code, 7 runs (84 to 174 atoms): 136 to 2,288 s each on 16 vCPUs (AMD EPYC, Intel Xeon).", "r²SCAN+rVV10 single point of a slab in our DFT code, 7 runs (84 to 174 atoms): 55 to 628 s each on 16 vCPUs (AMD EPYC, Intel Xeon)."]}